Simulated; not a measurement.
{"formula": "Ra2GdNbO6", "space_group": "Fm-3m", "property": "effective masses", "method": {"name": "r²SCAN without spin–orbit coupling or phonons, as the bare bands' conductivity masses, averaged over each edge's carriers at 300 K", "program": "The DFT code and BoltzTraP2 26.3.1", "known_error": "We have no test on magnets, whose masses depend strongly on the functional."}, "notes": ["The distance to the next band is the least at one k-point, among the states within 0.1 eV of the edge.", "A density-of-states mass is that of one band with both spins which would hold as many carriers.", "Spin–orbit coupling on its heavy atoms can change the masses markedly.", "The moments are held in their order, which a real crystal may have lost at 300 K. Another order, even of nearly the same energy, can halve or double a heavy mass.", "Coordinates of k are in the reciprocal axes of the conventional cell.", "The remaining notes are on the crystal's structure and ground state.", "Nearly all the compounds of Ra from which the hull is built are copies of like elements' compounds, so a missing competing phase is likelier than usual.", "In a wide-gap oxide of Ti, V, Nb, Ta, Mo or W, the gap in r²SCAN is typically 0 to 15% below the measured edge of absorption, by our tests.", "r²SCAN can choose the wrong magnetic order, or give one to a crystal that really has none."], "caution": "The crystal's structure or ground state is in some doubt; see the notes after the results.", "values": {"electron_mass_mₑ": 0.68, "electron_density_of_states_mass_mₑ": 1.8, "effective_density_of_conduction_states_at_300_K_per_cm3": 6.2e+19, "conduction_bottom_at": "X", "distance_to_the_next_conduction_band_of_its_spin_eV": 0.0, "distance_to_the_conduction_bottom_of_the_other_spin_eV": 0.15, "hole_mass_mₑ": 1.4, "hole_density_of_states_mass_mₑ": 3.4, "effective_density_of_valence_states_at_300_K_per_cm3": 1.6e+20, "valence_top_at": "near k = (0.1, 0.03, 0)", "distance_to_the_next_valence_band_of_its_spin_eV": 0.0, "distance_to_the_valence_top_of_the_other_spin_eV": 0.11}, "structure": {"cell": {"a": 8.597}, "sites": [["Ra", "8c", 0.25, 0.25, 0.25], ["Gd", "4a", 0, 0, 0], ["Nb", "4b", 0.5, 0.5, 0.5], ["O", "24e", 0.2667, 0, 0]], "relaxed_in": "r²SCAN", "starting_structure": "a guess, made by putting other elements into another crystal's structure, with its cell estimated from like compounds, by learned potentials and a fit to DFT's volumes"}, "ground_state": {"method": "r²SCAN", "program": "dft", "energy_above_hull_meV_per_atom": 0, "magnetic_order": "ferromagnetic", "kind_of_order_is_decided_in_this_method": false}, "notes_on_the_results": {"notes": ["The remaining notes are on the crystal's structure and ground state.", "The magnetic order is undecided, since the lowest states are too close to rank with confidence.", "The gap depends on the order: in r²SCAN and on the same k-points, another state, with opposed spins and no net moment, has a gap that is 0.11 eV wider."]}, "run_times": {"this_property": ["r²SCAN single point with band energies, 2 runs (10 atoms, 6×6×6 k-mesh, spin-polarised): 27 s (bands at 1 k-point) and 34 s (bands at 20 k-points) on 4 vCPUs (Intel Xeon).", "r²SCAN single point with band energies, 5 runs (10 atoms, 6×6×6 k-mesh, spin-polarised): from 9 s (bands at 108 k-points) to 44 s (bands at 320 k-points) on 16 vCPUs, summing to 2.3 min.", "BoltzTraP2, band interpolation and Boltzmann transport (10 atoms, 18 bands, 468 irreducible k-points): 18 s on 4 vCPUs (AMD EPYC).", "Together these used 42 vCPU-minutes."]}}